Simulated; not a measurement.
{"property": "local vibrational modes of a defect", "host": "wurtzite GaN", "formula": "GaN", "defect": "As on a site of N paired with an interstitial Be", "symbol": "As_N–Be_i", "charge": "+2", "space_group_of_the_host": "P6_3mc", "series": ["Local modes of an interstitial Be paired with another defect, in wurtzite GaN", "Local modes of As_N–Be_i in wurtzite GaN, by charge", "Local modes of As_N–Be_i(+2) across hosts"], "method": "Every value is calculated by DFT, and not measured, in the plane-wave PAW program VASP 6.6.1, and is in the meta-GGA r²SCAN unless it's under another method's name. The cell has 72 sites, on the lattice of r²SCAN in our DFT code, with one mean-value k-point, a cutoff of 500 eV and the PAW files As_GW, Be, Ga_d_GW and N_GW_new. Its charge has a uniform background, and its forces no correction for that. Each run began with a rough one in PBEsol, from neutral atoms, whose mismatch in charge can set off a BRMIX warning there. The form and spin that it starts from were the lowest at this charge in HSE06, in a search of many sites, shapes and spins in our DFT code, on an earlier build, in which this charge is stable for some Fermi levels. That leaves out states whose carrier spreads into the host's bands. Such a search misses a lower form in about 4% of cases. r²SCAN relaxed that start, and moved the light atom (Be#1) by ±0.02 Å along three axes. The other force constants began as the perfect supercell's in r²SCAN, with guessed springs for new bonds. Those that a local mode needs were then calculated, by further moves along it, until at least 95% of it lay along calculated moves. That analysis is by our own code. To compare methods, the screened hybrid HSE06 and the GGAs PBEsol and RPBE were each set to relax the defect in that cell, and to move it there along the highest of those modes, up to three (only the highest of a degenerate set), allowing for a small change in their shape. All keep that one lattice. Each method's own would change its values. There is no dispersion term, spin–orbit coupling, temperature or zero-point expansion of the lattice.", "lab_check": "For modes of heavier atoms, r²SCAN passed a check against 45 measured lines in semiconductors, with none in an oxide. It found no mode for one. Its harmonic values of the rest were 2.0% off on average and 9% at worst, and its changes between defects in one host were 8% off, with the right sign in 269 of the 270 that were over 3%. HSE06 was about 2% off, and PBEsol and RPBE 3 to 4% too low. Over both H and heavier atoms, 45 isotope shifts were 4.6% off. Most of the measured lines were read in abstracts, reviews and tables, and no mode in a gap of the host's bands was among them.", "known_error": "In 95 defects in oxides, nitrides and other crystals with wide gaps, a cell of about twice this size changed local modes by 0.5% on average and 2.6% at most, but for one that relaxed otherwise. A 2×2×2 k-mesh changed those of about 120 defects by 0.2% on average and 3% at most. Harder PAW files at 950 eV changed 115 defects' modes by 0.5% on average and 7% at most. Moving every atom changed three defects' by at most 0.2%. A mode near a band's edge can count as local in one cell and not in another, and one can be missed if it's weakly localised, above all in a gap, or if it lies mostly on a displaced neighbour. Under 1,000 cm⁻¹ HSE06's values, which come from its forces, are now and then rough. ", "definitions": "A local mode here lies outside the perfect crystal's phonon bands (over 1% above their top, or in a gap and 2.5% clear of them), and has at least 30% of its kinetic energy on the light atoms and their neighbours. The defect's other atoms may have modes of their own, which are given apart, and only where they were calculated and lie over 2% above the bands. The point group is that of the atoms within about 3 Å of the defect, to 0.05 Å. Modes that it makes degenerate are given as one, at their mean, since the cell's shape and its k-points can split them, and can lower the point group too. Wavenumbers are harmonic unless they're called anharmonic, and are for each element's commonest isotope. Whether a mode shows in infrared absorption or Raman scattering isn't calculated. A light atom's force constants and own wavenumbers are with every other atom held, along its three principal axes, and aren't lines of a spectrum. Its quartiles are those of the wavenumbers among which its kinetic energy along that axis is shared once all atoms move. Inside the host's bands these are rough, since they rest mostly on the perfect crystal's force constants, and are no sharp lines. A small v is a vacancy.", "structure_in_r²SCAN": {"shape": "One As lies on a 4-fold site of N, with 4 Ga at 2.25 to 2.27 Å and 1 Be at 2.92 Å. One Be lies between the sites, with 3 N at 1.71 Å and 6 Ga at 2.26 to 2.59 Å. Those two atoms are 2.92 Å apart.", "point_group": "Cs", "atoms_Å": {"Be#1": "0.000 0.000 0.000", "N#2": "1.461 -0.842 0.258", "N#3": "-1.406 -0.903 0.346", "N#4": "0.084 1.672 0.349", "Ga#5": "-1.738 1.009 1.029", "Ga#6": "0.070 -2.054 1.057", "Ga#7": "1.814 0.972 1.063", "Ga#8": "1.638 -0.948 -1.746", "Ga#9": "0.311 1.984 -1.634", "Ga#10": "-1.575 -1.250 -1.635", "As#11": "-1.553 0.905 -2.298"}, "largest_force_left_eV/Å": 0.006}, "electrons_in_r²SCAN": {"net_spin_μB": 0, "least_gap_within_one_spin_at_the_k_point_eV": 3.26, "energies_of_other_net_spins_above_it_unrelaxed_eV": {"2 μB": 3.28}}, "top_of_the_host's_phonon_bands_in_r²SCAN": "742 cm⁻¹, from the force constants of a perfect cell of 156 sites. Those lack the long-range field of the longest longitudinal optical waves, which may lie higher, or in a gap. Without that field a gap among the optical bands can also close, and a mode in it then isn't listed.", "local_modes": [{"r²SCAN_wavenumber_cm⁻¹": 781, "degeneracy": 1, "lies": "5% above the host's phonon bands, but so near them that the longest longitudinal optical waves, which the cell lacks, may reach it", "shares_of_its_kinetic_energy": {"Be#1": 0.48, "N#2": 0.07, "N#3": 0.07, "N#4": 0.03}, "moves_for_a_longest_of_1": {"Be#1": "-0.94 0.31 0.16", "N#2": "0.28 -0.13 0.00", "N#3": "0.29 0.07 -0.09", "N#4": "0.11 -0.14 -0.05", "Ga#5": "0.04 -0.03 -0.02"}, "changes_of_bonds_with_those_moves": {"Be#1–N#2": 1.24, "Be#1–N#3": -0.94, "Be#1–N#4": -0.43, "Be#1–Ga#5": -0.99, "Be#1–Ga#6": 0.24, "Be#1–Ga#7": 0.56, "Be#1–Ga#8": 0.86, "Be#1–Ga#10": -0.33}, "direction_of_Be#1's_move": "81° from the c axis", "by_method_cm⁻¹": {"r²SCAN": 781, "HSE06": 792, "PBEsol": 751, "RPBE": 757}, "methods'_range_as_%_of_their_mean": 5.3}, {"r²SCAN_wavenumber_cm⁻¹": 775, "degeneracy": 1, "lies": "4% above the host's phonon bands, but so near them that the longest longitudinal optical waves, which the cell lacks, may reach it", "shares_of_its_kinetic_energy": {"Be#1": 0.43, "N#4": 0.11, "N#3": 0.07}, "moves_for_a_longest_of_1": {"Be#1": "-0.28 -0.96 -0.03", "N#2": "0.00 0.15 0.00", "N#3": "0.20 0.22 -0.08", "N#4": "0.04 0.39 0.11", "Ga#6": "-0.01 0.04 -0.03"}, "changes_of_bonds_with_those_moves": {"Be#1–N#2": -0.3, "Be#1–N#3": -1.04, "Be#1–N#4": 1.36, "Be#1–Ga#5": 0.24, "Be#1–Ga#6": -0.88, "Be#1–Ga#7": 0.67, "Be#1–Ga#8": -0.2, "Be#1–Ga#9": 0.78, "Be#1–Ga#10": -0.68}, "direction_of_Be#1's_move": "88° from the c axis", "by_method_cm⁻¹": {"r²SCAN": 775, "HSE06": 785, "PBEsol": 748, "RPBE": 761}, "methods'_range_as_%_of_their_mean": 4.8}, {"r²SCAN_wavenumber_cm⁻¹": 504, "degeneracy": 1, "lies": "in the gap between the host's phonon bands, from 342 to 538 cm⁻¹", "motion": "It's mostly a motion of other atoms, with under a tenth of its kinetic energy on Be#1.", "shares_of_its_kinetic_energy": {"N#3": 0.37, "N#4": 0.35, "N#2": 0.15}, "moves_for_a_longest_of_1": {"Be#1": "0.12 0.20 -0.02", "N#2": "0.30 0.57 0.01", "N#3": "0.49 -0.66 -0.56", "N#4": "-0.79 0.11 0.55", "Ga#5": "0.03 0.05 0.00", "Ga#6": "-0.06 -0.01 0.03", "Ga#7": "0.03 -0.05 -0.03", "Ga#9": "0.04 0.01 -0.05", "Ga#10": "-0.02 0.04 0.05"}, "changes_of_bonds_with_those_moves": {"Be#1–Ga#6": 0.21, "Be#1–Ga#7": -0.18, "Be#1–Ga#9": -0.14, "Be#1–Ga#10": 0.11}, "by_method_cm⁻¹": {"r²SCAN": 504, "HSE06": 502, "PBEsol": 487, "RPBE": 497}, "methods'_range_as_%_of_their_mean": 3.5}, {"r²SCAN_wavenumber_cm⁻¹": 468, "degeneracy": 1, "lies": "in the gap between the host's phonon bands, from 342 to 538 cm⁻¹", "shares_of_its_kinetic_energy": {"Be#1": 0.47, "N#2": 0.14, "N#3": 0.1, "N#4": 0.09, "Ga#5": 0.07, "Ga#8": 0.02}, "moves_for_a_longest_of_1": {"Be#1": "-0.15 0.06 0.99", "N#2": "-0.37 0.22 0.06", "N#3": "-0.27 0.03 0.24", "N#4": "-0.18 0.17 0.24", "Ga#5": "0.11 -0.06 -0.06", "Ga#6": "0.02 0.05 -0.03", "Ga#7": "-0.03 -0.04 -0.03", "Ga#8": "0.06 -0.04 -0.03", "Ga#9": "0.02 0.04 -0.02"}, "changes_of_bonds_with_those_moves": {"Be#1–N#2": -0.42, "Be#1–Ga#5": -0.73, "Be#1–Ga#6": -0.45, "Be#1–Ga#7": -0.42, "Be#1–Ga#8": 0.86, "Be#1–Ga#9": 0.64, "Be#1–Ga#10": 0.61}, "direction_of_Be#1's_move": "9° from the c axis"}, {"r²SCAN_wavenumber_cm⁻¹": 453, "degeneracy": 1, "lies": "in the gap between the host's phonon bands, from 342 to 538 cm⁻¹", "shares_of_its_kinetic_energy": {"N#4": 0.33, "N#3": 0.31, "Be#1": 0.16, "Ga#6": 0.04, "Ga#7": 0.04}, "moves_for_a_longest_of_1": {"Be#1": "0.42 0.76 0.02", "N#2": "0.07 0.22 0.00", "N#3": "0.61 0.76 -0.07", "N#4": "0.31 0.95 0.09", "Ga#6": "0.00 -0.16 0.06", "Ga#7": "-0.13 -0.08 -0.06", "Ga#9": "-0.02 -0.06 0.03", "Ga#10": "-0.04 -0.05 -0.03"}, "changes_of_bonds_with_those_moves": {"Be#1–N#3": -0.18, "Be#1–N#4": 0.19, "Be#1–Ga#6": 0.82, "Be#1–Ga#7": -0.81, "Be#1–Ga#9": -0.68, "Be#1–Ga#10": 0.7}}, {"r²SCAN_wavenumber_cm⁻¹": 426, "degeneracy": 1, "lies": "in the gap between the host's phonon bands, from 342 to 538 cm⁻¹", "shares_of_its_kinetic_energy": {"N#2": 0.32, "Be#1": 0.3, "N#3": 0.07, "Ga#7": 0.07, "Ga#6": 0.07, "N#4": 0.06}, "moves_for_a_longest_of_1": {"Be#1": "-0.58 0.30 -0.76", "N#2": "-0.68 0.39 -0.26", "N#3": "-0.37 -0.14 0.02", "N#4": "-0.05 0.35 0.00", "Ga#5": "0.03 -0.02 -0.04", "Ga#6": "0.03 -0.15 0.07", "Ga#7": "0.15 0.06 0.07", "Ga#9": "-0.04 -0.06 0.01", "Ga#10": "0.03 0.06 0.01"}, "changes_of_bonds_with_those_moves": {"Be#1–N#3": 0.22, "Be#1–N#4": 0.23, "Be#1–Ga#5": -0.28, "Be#1–Ga#6": 0.8, "Be#1–Ga#7": 0.85, "Be#1–Ga#9": -0.69, "Be#1–Ga#10": -0.74}, "direction_of_Be#1's_move": "41° from the c axis", "isotopes_in_r²SCAN": [{"change": "¹⁵N in place of ¹⁴N at N#2", "wavenumber_cm⁻¹": 421, "shift_cm⁻¹": -5.1}]}, {"r²SCAN_wavenumber_cm⁻¹": 363, "degeneracy": 1, "lies": "in the gap between the host's phonon bands, from 342 to 538 cm⁻¹", "motion": "It's mostly a motion of other atoms, with under a tenth of its kinetic energy on Be#1.", "shares_of_its_kinetic_energy": {"As#11": 0.47, "Ga#9": 0.26, "Ga#10": 0.16}, "moves_for_a_longest_of_1": {"N#3": "-0.06 -0.14 -0.12", "N#4": "-0.14 -0.14 0.14", "Ga#6": "-0.01 0.05 -0.04", "Ga#7": "0.05 0.00 0.05", "Ga#8": "-0.03 -0.07 0.00", "Ga#9": "-0.64 -0.39 -0.18", "Ga#10": "-0.05 -0.60 0.14", "As#11": "0.71 0.70 -0.07"}, "changes_of_bonds_with_those_moves": {"Be#1–Ga#6": -0.1, "Be#1–Ga#9": -0.22, "Be#1–Ga#10": 0.23}}], "light_atoms_in_r²SCAN": [{"atom": "Be#1", "neighbours_Å": {"N#2": 1.705, "N#3": 1.706, "N#4": 1.71, "Ga#5": 2.258, "Ga#6": 2.311, "Ga#7": 2.317, "Ga#8": 2.575, "Ga#9": 2.589, "Ga#10": 2.591}, "principal_axes": [{"axis": "-0.87 0.46 0.20", "force_constant_eV/Å²": 15.5, "own_wavenumber_cm⁻¹": 683, "quartiles_cm⁻¹": [640, 730, 780]}, {"axis": "-0.47 -0.88 0.00", "force_constant_eV/Å²": 14.6, "own_wavenumber_cm⁻¹": 664, "quartiles_cm⁻¹": [540, 690, 770]}, {"axis": "0.18 -0.10 0.98", "force_constant_eV/Å²": 6.35, "own_wavenumber_cm⁻¹": 438, "quartiles_cm⁻¹": [430, 470, 470]}]}], "bonds_by_method_Å": {"mean from Be#1 to N#2, N#3 and N#4": {"r²SCAN": 1.707, "HSE06": 1.708, "PBEsol": 1.727, "RPBE": 1.725}}, "host_crystal": {"primitive_cell_Å": ["3.1839 0.0000 0.0000", "-1.5920 2.7574 0.0000", "0.0000 0.0000 5.1846"], "supercell_matrices": {"72 sites": [[-2, 1, 1], [2, -1, 1], [3, 3, 1]]}}, "run_times": ["r²SCAN relaxation, force constants and local modes, in VASP, in the small cell (73 atoms): 7,335 s on 16 vCPUs (Intel Xeon).", "HSE06 relaxation and displacements, in VASP, in the small cell (73 atoms): 2,849 s on 32 vCPUs (AMD EPYC).", "PBEsol relaxation and displacements, in VASP, in the small cell (73 atoms): 606 s on 16 vCPUs (Intel Xeon).", "RPBE relaxation and displacements, in VASP, in the small cell (73 atoms): 551 s on 16 vCPUs (AMD EPYC).", "r²SCAN single point at another spin, in VASP, in the small cell (73 atoms): 233 s on 16 vCPUs (AMD EPYC)."]}